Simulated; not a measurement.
{"material": "Fm-3m LaSe(100) on Pm-3m CsPbBr₃(100)", "family": "metals on semiconductors and insulators", "design": {"substrate": "CsPbBr3 Pm-3m", "film": "LaSe", "fit": 1}, "method": "One abrupt interface between two stoichiometric slabs in vacuum, at 0 K, with the film strained to the substrate. Indices are on the axes of each space group's standard setting. Each crystal was relaxed beforehand in r²SCAN+rVV10 in VASP. The learned potential PET-MAD ranked its faces and endings, and with D3 chose the arrangement, and but for magnetic metals and some other magnets set the film's thinning and inner displacements and each slab's far face, which DFT holds as they are. r²SCAN+rVV10 in our DFT code (PAW, 480 eV, dipole correction) relaxed up to 6 Å on each side of the interface, and the same atoms of each slab alone, for up to three pairs of endings. The values are those of the pair with the highest work of separation less the cost of its two cuts, which is the potential's less what the bare slabs gain in DFT. Band edges are those of the unstrained bulk crystals in HSE06, plus any spin–orbit shift, lined up by the atoms' potentials in each slab's middle, and followed to the interface along any field there. The spin–orbit shifts of CsPbBr₃ are HSE06's own, on that build. They're how far the whole zone's edges move, against the mean potential, when the coupling is turned on.", "check_against_measurements": {"summary": "The barriers were compared with published measurements on 249 pairs, whatever face was measured and with a pair's two barriers related by its measured gap, and were 0.45 eV off for electrons and 0.53 for holes (root mean square), with the largest misses on wide gaps. Their differences between two substrates under one metal beat predicting none, though for electrons only narrowly without the gaps of over 5 eV, but those between two metals on one substrate didn't: they were 0.44 eV off against 0.38, though 70% of those measured at 0.2 eV or more had the right sign. The works were compared with those of 62 pairs, mostly from liquid drops on ceramics or glass and then raised by 28% (the median by which the solid metals' calculated surface energies exceed their liquids' measured surface tensions), and were 0.76 J/m² too high on average, most of all on nitrides, SiC and diamond, and their differences were worse than predicting none (1.04 against 0.54 J/m²). The dipole is unchecked. Where two metals' barriers were calculated to differ by 0.65 eV or more, the measured difference was typically a third of that, so a ranking of metals is the calculation's, and may not hold in real contacts. The 25 electron barriers that were calculated at 0.6 eV or less, with 1.5 eV or more for holes, were 0.5 eV too low on average. About a fifth of the library was added after this comparison: most of its magnets, ordered alloys and semimetals, every crystal of over 24 atoms, and those with Pr, Nd or a noble gas. Eleven electron barriers with those metals, seven of them Cr's, were then 0.77 eV off, or 0.43 without Cr on BN, which was 2.2 eV too low. Three more were stopped unfinished.", "properties": {"electron barrier": {"bar": "missed, with an error in a change of substrate of 0.63 eV, against a bar of 0.40 and 1.31 for predicting no change", "least_change_taken_as_resolved": "0.65 eV"}, "hole barrier": {"bar": "missed, with an error in a change of substrate of 0.80 eV, against a bar of 0.40 and 1.71 for predicting no change", "least_change_taken_as_resolved": "0.8 eV"}}, "failed": {"a barrier's change between two metals on one substrate": "an error of 0.44 eV, against a bar of 0.40 and 0.38 for predicting no change", "work of separation": "an error in a change of 1.04 J/m², against a bar of 0.45 and 0.54 for predicting no change"}}, "known_limit": "Against measurements of liquid metals on crystals with a gap, this method's works of separation did worse than predicting no change. They are those of ideal, clean faces, and can be many times the measured ones, above all on diamond, SiC and nitrides.", "warnings": ["Nothing tests how far the two crystals would react in time, or whether this interface could be grown. Other faces, endings or oxygen contents can give very different values."], "caution": "Some of these results are doubtful; see the notes after them.", "substrate": {"formula": "CsPbBr3", "space_group": "Pm-3m", "lattice_lengths_A": [5.88, 5.88, 5.88], "face": "(100)", "cells_in_the_ending": 1, "outer_planes_before_relaxing": "PbBr₂, CsBr at 2.9 Å", "on_the_relaxed_bare_face": "each element's outermost atom lies at a depth of 0.0 Å for Pb, 0.3 Å for Br and 2.8 Å for Cs", "hse06_gap_eV": 0.8, "r2scan_rvv10_gap_without_spin_orbit_coupling_eV": 1.89, "spin_orbit_coupling_included": true, "bare_ionisation_energy_eV": 4.93, "bare_electron_affinity_eV": 4.13}, "film": {"formula": "LaSe", "space_group": "Fm-3m", "lattice_lengths_A": [6.083, 6.083, 6.083], "face": "(100)", "cells_in_the_ending": 1, "outer_planes_before_relaxing": "LaSe, LaSe at 3.0 Å", "on_the_relaxed_bare_face": "each element's outermost atom lies at a depth of 0.0 Å for Se and 0.4 Å for La", "note": "The lattice lengths are the unstrained crystal's, and the bare levels the strained film's.", "bare_work_function_eV": 2.44}, "fit": "2 cells of LaSe(100) on 1 of CsPbBr₃(100), with [010] along [010], in 34.6 Å² and 36 atoms; the film is strained by −3.3% and −3.3% in the plane and +0.8% along its normal", "values": {"electron_barrier_eV": null, "hole_barrier_eV": null, "work_of_separation_J_per_m2": 0.68, "shortest_distance_across_A": 2.99, "interface_dipole_eV": null}, "standard_errors": {"electron_barrier_eV": null, "hole_barrier_eV": null, "interface_dipole_eV": null}, "definitions": {"electron_barrier_eV": "The substrate's conduction edge less the Fermi level.", "hole_barrier_eV": "The Fermi level less the substrate's valence edge.", "work_of_separation_J_per_m2": "The energy to part the interface into two relaxed slabs, with the film still strained.", "shortest_distance_across_A": "The shortest distance between an atom of the substrate and one of the film.", "interface_dipole_eV": "How far joining raises the film's levels against the substrate's, from where a common vacuum level puts them.", "standard_errors": "Rough allowances for tied endings, a field in a slab, charge in r²SCAN's bands or a semimetal's gap on the k-mesh. They aren't statistical, and leave out the method's own error."}, "search": ["the learned potential PET-MAD, with D3's dispersion, relaxed 32 placings of 2 pairs of endings, and has a work of separation of 0.79 J/m² for this one", "CsPbBr₃ ends, before relaxing and in one cell of its face, in PbBr₂, CsBr at 2.9 Å", "LaSe ends, before relaxing and in one cell of its face, in LaSe, LaSe at 3.0 Å"], "other_endings": null, "bonding": "shortest distance across 2.99 Å (Se–Pb, the film's atom first); contacts within 1.17 times their covalent radii and 0.7 Å of both atoms' shortest: Se–Pb 2.9 per nm² at 2.99 Å, La–Br 5.8 per nm² at 3.23 Å", "structure": {"cell_A": [[5.88, 0.0, 0.0], [0.0, 5.88, 0.0], [0.0, 0.0, 48.0]], "symbols": "Cs Br Pb Br Br Cs Br Pb Br Br Cs Br Pb Br Br Cs Br Pb Br Br La Se La Se La Se La Se La Se La Se La Se La Se", "substrate_atoms": 20, "positions_from_the_learned_potential_A": [[5.87, 5.88, 8.04], [2.91, 2.93, 7.39], [2.93, 2.94, 10.29], [5.87, 2.93, 10.49], [2.92, 5.88, 10.48], [0.0, 0.0, 13.36], [2.94, 2.94, 13.36], [2.94, 2.94, 16.3], [0.0, 2.94, 16.3], [2.94, 0.0, 16.3], [0.0, 0.0, 19.24], [2.94, 2.94, 19.24], [2.94, 2.94, 22.18], [0.0, 2.94, 22.18], [2.94, 0.0, 22.18], [0.01, 0.01, 24.78], [2.88, 2.89, 25.19], [2.86, 2.87, 28.12], [5.8, 2.83, 28.14], [2.82, 5.81, 28.14], [5.77, 5.78, 40.26], [5.77, 2.84, 40.61], [5.77, 2.83, 37.4], [5.77, 5.77, 37.34], [5.77, 5.77, 34.34], [5.77, 2.83, 34.31], [5.77, 2.83, 31.28], [5.77, 5.77, 31.21], [2.83, 2.84, 40.26], [2.83, 5.78, 40.61], [2.83, 5.77, 37.4], [2.83, 2.83, 37.34], [2.84, 2.83, 34.34], [2.83, 5.77, 34.32], [2.83, 5.77, 31.29], [2.83, 2.83, 31.24]], "relaxed_positions_A": [[5.87, 5.88, 8.04], [2.91, 2.93, 7.39], [2.93, 2.94, 10.29], [5.87, 2.93, 10.49], [2.92, 5.88, 10.48], [0.0, 0.0, 13.36], [2.94, 2.94, 13.36], [2.94, 2.94, 16.3], [0.0, 2.94, 16.3], [2.94, 0.0, 16.3], [0.0, 0.0, 19.24], [2.94, 2.94, 19.24], [2.94, 2.94, 22.18], [0.0, 2.94, 22.18], [2.94, 0.0, 22.18], [0.01, 0.01, 24.97], [2.89, 2.89, 25.16], [2.87, 2.88, 28.12], [5.81, 2.82, 28.1], [2.82, 5.81, 28.1], [5.76, 5.78, 40.28], [5.76, 2.84, 40.63], [5.77, 2.83, 37.41], [5.77, 5.77, 37.36], [5.77, 5.77, 34.27], [5.77, 2.83, 34.36], [5.77, 2.83, 31.34], [5.77, 5.77, 31.16], [2.82, 2.84, 40.28], [2.82, 5.78, 40.63], [2.83, 5.77, 37.41], [2.83, 2.83, 37.36], [2.83, 2.83, 34.25], [2.83, 5.77, 34.37], [2.83, 5.77, 31.34], [2.83, 2.83, 31.11]], "largest_force_eV_per_A": 0.059}, "notes_on_the_results": {"warnings": ["Alone, the slab of CsPbBr₃ carries a field, by which its bare levels were moved 0.18 eV.", "The Fermi level has reached r²SCAN's own conduction band, whose carriers hold it back, so the barriers are less sure. The edges are read just behind the relaxed atoms.", "The comparison with measurements had no search of the whole zone, and took every spin–orbit shift from r²SCAN, so it doesn't test how the edges of CsPbBr₃ are found here."], "why_null": "Values of electron_barrier_eV, hole_barrier_eV, interface_dipole_eV and other_endings that aren't known to be sound are left out."}, "run_times": ["structure search with the learned potential PET-MAD and D3 (36 atoms): 102 s on 16 vCPUs (AMD EPYC).", "r²SCAN+rVV10 potentials and edges of a bulk crystal in our DFT code (5 atoms): 4 s on 16 vCPUs (AMD EPYC).", "HSE06 band edges of a bulk crystal in our DFT code (5 atoms): 9 s on 16 vCPUs (AMD EPYC).", "r²SCAN+rVV10 relaxation of a slab in our DFT code, 5 runs (16 to 36 atoms): 35 to 222 s each on 16 vCPUs (Intel Xeon).", "r²SCAN+rVV10 single point of a slab in our DFT code, 5 runs (16 to 36 atoms): 32 to 148 s each on 16 vCPUs (Intel Xeon).", "HSE06 band edges of CsPbBr₃, at listed points and over the zone, in our DFT code (5 atoms): 12 s on 16 vCPUs (Intel Xeon).", "HSE06 band edges of CsPbBr₃ over the zone, without and with spin–orbit coupling, each started from r²SCAN, in our DFT code (5 atoms): 129 s on 16 vCPUs (Intel Xeon)."]}